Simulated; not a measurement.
{"film": "amorphous In–Sn oxide (In:Sn = 1:1)", "atoms_in_a_cell": {"In": 28, "Sn": 28, "O": 98}, "method": "Plane-wave PAW calculations in our DFT code, on periodic amorphous cells of 52 to 72 metal atoms, which a learned potential quenched and r²SCAN relaxed. The other methods are single points there, and the nuclei are at rest. DD-PBE0 has 1/ε∞ of exact exchange, and HISS is a double range-separated hybrid. DD-RSH-CAM has Thomas and Fermi's range here, counting any filled outer d shells, which isn't fitted to ε(q) as the published method's is. In the gaps that share is 0.252 and that range 1.28 Å⁻¹, while for ε∞ DD-PBE0's share is 1.11 over r²SCAN's ε∞ of the cell. The structures are from the one k-point (¼, ¼, ¼), and the levels and masses from a 2×2×2 mesh that includes Γ. Permittivities are by perturbation theory, with the field on a shifted 2×2×2 mesh in r²SCAN, and at that one k-point in DD-PBE0, which lowered a hybrid's ε∞ by 1% in a cell of InGaZnO₄. The middle of the smooth cutoff is at 540 eV, or 510 in the hybrids and 570 in TASK, and the ageing's trials were at 330.", "film's_making": "The film is modelled by 6 cubic and periodic cells of 154 atoms, with no surface and no hydrogen of their own. They're fully oxidised (In at +3, Sn at +4), so no cation dopes them, and they have no carriers. A learned potential cooled each from a melt, at 30 K/ps from 1,900 to 700 K, at no pressure. Its cations began mixed at random, and cells so small can't show whether they would separate. 1 more of this film's cells was dropped for beginning to crystallise. r²SCAN relaxed the cells to zero pressure, though a cube keeps a shear stress, mostly of 1 to 2 GPa, and aged them: it put a vacancy (neutral, and +2) or a proton at each O, or a hydride beside each metal atom, relaxed, undid that and relaxed again, and kept forms that were over 0.04 eV lower with no O–O or metal–metal bond. A wider search can still find lower ones. A sputtered or ALD film isn't made so, and its structure may differ.", "definitions": "The gap is from the highest filled level to the lowest empty one. The former is a localised tail state, so it isn't a Tauc gap. An edge's zero is the electrostatic potential within 0.5 Å of the O nuclei, less the free atom's, as a mean. It depends on the PAW datasets, so only changes between films in one method mean anything. Those aren't band offsets, since the zero moves with O's neighbours, as a core level does. The mass is the mean of three at the conduction band's minimum, with no carriers. The ions' part is harmonic and at fixed strain, and one soft mode can raise it greatly, so a film's is its cells' median. A metal atom is bonded to each O within 2.65 Å for In and 2.6 Å for Sn. The number of atoms that a state is spread over is the inverse of the sum of their shares' squares. Bragg strength is the mean of the three largest |⟨exp(ik·r)⟩|², and crystal-like atoms are counted by Steinhardt's q₆, each for the more ordered of the cations and the anions. A cell that passed 0.35 or 25% was dropped.", "known_errors": "The following tests are of the same methods in amorphous In–Ga–Zn oxides, and not in this film. In one cell of InGaZnO₄, Γ alone gave gaps within 0.05 eV (1.1%) of this mesh's in r²SCAN, TASK, HSE06, PBE0, DD-RSH-CAM and G₀W₀, and finer meshes raised r²SCAN's ε∞ by 0.4%. G₀W₀'s gap there, at Γ, was 21% wider from HSE06 than from r²SCAN. Before any ageing, eight cells of InGaZnO₄ that were three times as large had mean gaps at Γ 11 ± 4% narrower in r²SCAN and 7 ± 2% in HSE06 than eight of 168 atoms (with standard errors). So the gap isn't converged in size, probably since a larger cell holds a deeper tail state. In r²SCAN those cells were 1.3 ± 0.8% denser, and their mean bonds 0.1 to 0.2% longer. For ten cells drawn at random across the films, r²SCAN in VASP (at 600 eV, with its own PAW datasets) gave gaps at Γ 1.2 to 2.7% narrower than our DFT code's, and pressures of 0.8 to 1.1 GPa, which our DFT code's stiffnesses turn into 0.8 to 1.2% more volume. With harder datasets, at 750 eV and Γ alone, one of them had −0.6 GPa.", "lab_check": "Measured amorphous oxides with Sn, Si or Mg were compared with the nearest of our films, or with a mean of two. Films with W, Al, Hf or any other added cation weren't checked, nor were any masses, edges or permittivities. Four densities, of In–Si and In–Sn oxides, were 7.2% off in r²SCAN (root mean square), and their changes by 60% of the measured ones, which misses our bars of 5 and 50%. In–Si's three were 5 to 9% too high and In–Sn's 4% too low, but they were measured in different ways. With no bar set, ours were 16 and 21% denser than an ALD Sn–Zn oxide and SnO₂ from solution. The peaks of nine In–O, Sn–O and Zn–O bond lengths were 0.8% off (root mean square), within our bar of 2%. Against six measured gaps of oxides with Sn or Mg, HSE06's were 17 to 45% too narrow (31% on average), which misses our bar of 15%, r²SCAN's 63% and TASK's 36%, while DD-RSH-CAM's were on average 18% too wide. HISS's and DD-PBE0's were 12 and 15% off, either way (root mean squares). No method gave the changes from film to film better than guessing none, though the papers' ways of reading a gap differ by about as much as their films do. A measured gap is an extrapolated onset, which leaves out the tail states that set these.", "cell": 5, "structure_in_r²SCAN": {"cube's_side_Å": 12.5874, "positions_Å": ["In 8.316 12.558 0.769", "In 2.298 0.025 1.687", "In 1.782 1.377 10.588", "In 7.764 6.656 6.808", "In 4.534 1.223 3.806", "In 6.354 3.526 1.382", "In 11.591 6.900 2.571", "In 1.405 7.343 10.769", "In 11.836 2.474 5.285", "In 3.011 9.834 8.268", "In 2.080 0.859 6.778", "In 6.311 10.578 10.793", "In 9.275 3.255 7.095", "In 3.668 3.980 10.921", "In 10.717 10.485 2.308", "In 5.285 7.455 2.926", "In 11.607 1.534 9.126", "In 6.884 1.211 6.299", "In 1.485 9.417 1.520", "In 6.333 10.158 6.763", "In 4.234 7.995 12.119", "In 12.222 7.785 8.322", "In 7.738 8.893 1.309", "In 7.696 11.467 4.001", "In 3.771 10.677 4.519", "In 9.424 5.878 0.404", "In 11.210 5.943 6.128", "In 0.382 11.509 4.580", "Sn 10.212 12.145 6.918", "Sn 1.651 3.404 2.481", "Sn 12.135 11.904 12.153", "Sn 9.200 2.917 11.811", "Sn 3.005 10.964 11.328", "Sn 8.542 1.979 3.661", "Sn 4.277 7.460 6.392", "Sn 10.110 9.085 5.340", "Sn 10.822 5.280 10.068", "Sn 5.110 10.749 1.430", "Sn 5.349 4.519 4.573", "Sn 8.822 9.597 8.699", "Sn 0.254 4.293 12.513", "Sn 4.937 6.622 9.360", "Sn 4.393 3.710 7.492", "Sn 5.564 1.275 11.680", "Sn 2.227 6.292 1.653", "Sn 11.223 1.149 1.931", "Sn 8.177 0.582 9.758", "Sn 10.658 8.912 11.866", "Sn 1.036 4.264 8.718", "Sn 7.782 7.318 10.629", "Sn 1.731 5.106 5.175", "Sn 0.825 8.185 4.834", "Sn 4.500 0.244 8.665", "Sn 12.239 10.514 9.374", "Sn 7.279 3.848 9.386", "Sn 7.980 5.732 3.363", "O 8.638 9.664 6.648", "O 7.371 7.699 2.979", "O 4.906 3.107 12.326", "O 0.034 6.228 4.477", "O 1.042 11.186 10.757", "O 6.641 5.677 10.114", "O 9.460 7.103 5.480", "O 3.716 6.141 10.898", "O 4.305 10.947 9.760", "O 5.777 12.283 7.221", "O 1.110 6.366 8.913", "O 7.175 5.416 5.124", "O 7.756 7.190 0.068", "O 10.791 9.437 8.414", "O 8.027 4.296 0.157", "O 10.799 4.223 12.087", "O 5.750 3.157 6.101", "O 5.854 9.316 0.161", "O 3.870 1.414 10.313", "O 12.265 10.044 0.656", "O 5.350 3.491 9.278", "O 0.271 5.559 1.625", "O 8.784 9.155 10.752", "O 11.633 8.776 3.666", "O 0.992 9.437 8.351", "O 7.948 3.658 2.859", "O 9.584 1.915 0.885", "O 10.872 6.187 8.248", "O 8.309 2.521 5.492", "O 7.370 2.308 10.911", "O 12.579 5.736 11.154", "O 1.523 3.478 10.945", "O 10.483 12.155 0.770", "O 5.054 5.740 7.527", "O 0.865 3.421 4.331", "O 2.267 4.401 0.699", "O 5.035 3.126 3.181", "O 6.212 8.025 6.571", "O 8.856 0.225 2.802", "O 0.330 0.374 1.068", "O 12.395 0.995 11.012", "O 4.127 6.890 1.294", "O 10.957 10.814 10.935", "O 1.600 9.952 5.265", "O 8.031 4.766 7.740", "O 9.517 9.705 0.777", "O 8.579 12.406 5.800", "O 2.689 1.781 2.658", "O 2.558 0.141 12.195", "O 10.671 1.600 7.123", "O 3.233 10.150 0.566", "O 11.889 8.054 6.233", "O 6.642 1.378 0.816", "O 2.575 5.087 3.265", "O 10.598 4.073 5.748", "O 9.747 5.877 2.535", "O 1.826 7.649 0.215", "O 2.262 7.043 5.794", "O 5.107 11.834 12.185", "O 12.178 8.500 10.511", "O 9.199 9.945 3.740", "O 10.629 2.175 3.568", "O 1.114 2.030 8.524", "O 4.270 12.180 2.485", "O 7.838 2.016 8.252", "O 6.137 0.317 9.887", "O 3.736 7.840 8.318", "O 6.089 5.389 2.623", "O 7.102 10.934 1.866", "O 2.705 11.972 8.116", "O 10.941 7.411 0.627", "O 3.003 4.309 8.843", "O 3.820 1.778 7.484", "O 9.093 11.770 8.596", "O 5.801 8.096 10.486", "O 5.982 10.705 4.818", "O 11.746 3.711 9.207", "O 3.296 0.077 5.091", "O 9.735 6.682 10.965", "O 11.839 12.145 8.284", "O 8.215 7.618 8.653", "O 7.917 11.933 11.396", "O 0.410 0.753 5.605", "O 4.049 9.565 6.383", "O 9.155 4.087 10.080", "O 6.895 10.167 8.836", "O 9.853 1.466 10.420", "O 1.720 11.010 2.887", "O 2.899 8.964 10.711", "O 6.627 0.910 4.160", "O 4.647 6.495 4.653", "O 1.548 7.850 2.899", "O 12.586 2.883 1.408", "O 3.480 4.252 5.711", "O 11.185 10.812 5.767", "O 0.599 4.601 6.767", "O 4.482 9.403 2.894", "O 11.543 12.141 3.256"], "greatest_shear_stress_from_being_held_cubic_GPa": 0.3}, "network_in_r²SCAN": {"percent_of_atoms_by_their_number_of_bonds": {"In": {"5": 43, "6": 46, "7": 11}, "Sn": {"5": 18, "6": 79, "7": 4}, "O": {"3": 70, "4": 30}}, "bonds'_quartiles_Å": {"In–O": [2.102, 2.169, 2.244], "Sn–O": [2.027, 2.069, 2.119]}, "percent_of_linked_polyhedra_that_share": {"a corner": 70, "an edge": 29, "a face": 1}, "radius_of_a_cell's_widest_void_to_the_nuclei_Å": 2.5, "Bragg_strength": 0.16, "percent_of_crystal-like_atoms": 2, "mean_Bader_charges_e": {"In": 1.96, "Sn": 2.54, "O": -1.29}}, "edge_states_in_HSE06": {"highest_filled": {"atoms_that_it_is_spread_over": 4, "percent_on": {"In": 3, "Sn": 1, "O": 96}}, "lowest_empty": {"atoms_that_it_is_spread_over": 141, "percent_on": {"In": 24, "Sn": 22, "O": 54}}}, "warnings_on_these_values": ["permittivities: soft_polar_mode", "DD-PBE0's ε∞: coarse_field_mesh"], "values": {"gap, in eV": {"r²SCAN": 0.96, "TASK": 1.8, "HSE06": 1.95, "HISS": 2.93, "DD-PBE0": 2.66, "DD-RSH-CAM": 3.4}, "valence edge against a reference at the O atoms, in eV": {"r²SCAN": -10.18, "TASK": -10.69, "HSE06": -10.93, "HISS": -11.99, "DD-PBE0": -11.36, "DD-RSH-CAM": -12.11}, "conduction edge against a reference at the O atoms, in eV": {"r²SCAN": -9.23, "TASK": -8.89, "HSE06": -8.99, "HISS": -9.06, "DD-PBE0": -8.7, "DD-RSH-CAM": -8.71}, "electron's effective mass, in m₀": {"r²SCAN": 0.198, "TASK": 0.245, "HSE06": 0.218}, "optical permittivity ε∞": {"r²SCAN": 4.44, "DD-PBE0": 4.02}, "ions' part of the static permittivity": {"r²SCAN": 11.8}, "density, in g/cm³": {"r²SCAN": 6.75}, "mean In–O bond, in Å": {"r²SCAN": 2.196}, "mean Sn–O bond, in Å": {"r²SCAN": 2.088}, "mean number of bonds of In": {"r²SCAN": 5.68}, "mean number of bonds of Sn": {"r²SCAN": 5.86}, "mean number of bonds of O": {"r²SCAN": 3.3}}, "ageing_in_r²SCAN": {"trials": 741, "distinct_lower_forms_found,_summed_over_their_rounds": 3, "lower_forms_taken": 2, "each_cell's_fall_in_energy_eV": [0.8], "like_trials_afterwards_at_random_sites": 24, "falls_of_over_0.04_eV_in_those": []}, "note_on_the_runs": "A run of the ageing, or of its test, holds up to about 50 relaxations, of which only the longest gives the steps and atoms below. A figure in a warning there is one run's.", "run_times": ["anneals by molecular dynamics, and relaxations with a learned potential, and not DFT, 3 runs (154 atoms): 104 to 937 s each on one shared H100.", "r²SCAN relaxation of the atoms and the volume, in our DFT code, 3 runs (154 atoms): 93 to 186 s each on 16 vCPUs (AMD EPYC, Intel Xeon).", "rough r²SCAN relaxations that age the cell, in our DFT code, 248 runs (153 to 155 atoms): 157 to 1,724 s each on 8 vCPUs (AMD EPYC, Intel Xeon).", "r²SCAN relaxations of the ageing's lower forms, in our DFT code, 2 runs (154 atoms): 69 to 106 s each on 16 vCPUs (AMD EPYC).", "permittivities by perturbation theory, in r²SCAN and then DD-PBE0, in our DFT code (154 atoms): 71 s on one H100.", "single points in r²SCAN, TASK, HSE06, HISS, DD-PBE0, DD-RSH-CAM, with the search for lower states, in our DFT code (154 atoms): 156 s on one H100.", "effective masses by perturbation theory, in r²SCAN, TASK and HSE06, in our DFT code (154 atoms): 25 s on one H100.", "r²SCAN relaxations that test the cell's ageing, in our DFT code (154 atoms): 1,897 s on 16 vCPUs (Intel Xeon)."]}